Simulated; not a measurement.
{"material": "Pm-3m YAg(100) on P4/nmm SrHCl(001)", "family": "metals on semiconductors and insulators", "design": {"substrate": "SrHCl", "film": "YAg", "fit": 1}, "method": "One abrupt interface between two stoichiometric slabs in vacuum, at 0 K, with the film strained to the substrate. Indices are on the axes of each space group's standard setting. Each crystal was relaxed beforehand in r²SCAN+rVV10 in VASP. The learned potential PET-MAD ranked its faces and endings, and with D3 chose the arrangement, and but for magnetic metals and some other magnets set the film's thinning and inner displacements and each slab's far face, which DFT holds as they are. r²SCAN+rVV10 in our DFT code (PAW, 480 eV, dipole correction) relaxed up to 6 Å on each side of the interface, and the same atoms of each slab alone, for up to three pairs of endings. The values are those of the pair with the highest work of separation less the cost of its two cuts, which is the potential's less what the bare slabs gain in DFT. Band edges are those of the unstrained bulk crystals in HSE06, plus any spin–orbit shift from r²SCAN in VASP, lined up by the atoms' potentials in each slab's middle, and followed to the interface along any field there.", "check_against_measurements": {"summary": "The barriers were compared with published measurements on 249 pairs, whatever face was measured and with a pair's two barriers related by its measured gap, and were 0.45 eV off for electrons and 0.53 for holes (root mean square), with the largest misses on wide gaps. Their differences between two substrates under one metal beat predicting none, though for electrons only narrowly without the gaps of over 5 eV, but those between two metals on one substrate didn't: they were 0.44 eV off against 0.38, though 70% of those measured at 0.2 eV or more had the right sign. The works were compared with those of 62 pairs, mostly from liquid drops on ceramics or glass and then raised by 28% (the median by which the solid metals' calculated surface energies exceed their liquids' measured surface tensions), and were 0.76 J/m² too high on average, most of all on nitrides, SiC and diamond, and their differences were worse than predicting none (1.04 against 0.54 J/m²). The dipole is unchecked. Where two metals' barriers were calculated to differ by 0.65 eV or more, the measured difference was typically a third of that, so a ranking of metals is the calculation's, and may not hold in real contacts. The 25 electron barriers that were calculated at 0.6 eV or less, with 1.5 eV or more for holes, were 0.5 eV too low on average. About a fifth of the library was added after this comparison: most of its magnets, ordered alloys and semimetals, every crystal of over 24 atoms, and those with Pr, Nd or a noble gas. Eleven electron barriers with those metals, seven of them Cr's, were then 0.77 eV off, or 0.43 without Cr on BN, which was 2.2 eV too low. Three more were stopped unfinished.", "properties": {"electron barrier": {"bar": "missed, with an error in a change of substrate of 0.63 eV, against a bar of 0.40 and 1.31 for predicting no change", "least_change_taken_as_resolved": "0.65 eV"}, "hole barrier": {"bar": "missed, with an error in a change of substrate of 0.80 eV, against a bar of 0.40 and 1.71 for predicting no change", "least_change_taken_as_resolved": "0.8 eV"}}, "failed": {"a barrier's change between two metals on one substrate": "an error of 0.44 eV, against a bar of 0.40 and 0.38 for predicting no change", "work of separation": "an error in a change of 1.04 J/m², against a bar of 0.45 and 0.54 for predicting no change"}}, "known_limit": "Against measurements of liquid metals on crystals with a gap, this method's works of separation did worse than predicting no change. They are those of ideal, clean faces, and can be many times the measured ones, above all on diamond, SiC and nitrides.", "warnings": ["Nothing tests how far the two crystals would react in time, or whether this interface could be grown. Other faces, endings or oxygen contents can give very different values."], "substrate": {"formula": "SrHCl", "space_group": "P4/nmm", "lattice_lengths_A": [4.085, 4.085, 6.942], "face": "(001)", "cells_in_the_ending": 1, "outer_planes_before_relaxing": "Cl, Sr at 1.0 Å, H₂ at 2.4 Å", "on_the_relaxed_bare_face": "each element's outermost atom lies at a depth of 0.0 Å for Cl, 1.1 Å for Sr and 2.5 Å for H", "hse06_gap_eV": 5.04, "r2scan_rvv10_gap_without_spin_orbit_coupling_eV": 4.34, "spin_orbit_coupling_included": true, "bare_ionisation_energy_eV": 6.93, "bare_electron_affinity_eV": 1.88}, "film": {"formula": "YAg", "space_group": "Pm-3m", "lattice_lengths_A": [3.61, 3.61, 3.61], "face": "(100)", "cells_in_the_ending": 1, "outer_planes_before_relaxing": "Y, Ag at 1.8 Å", "on_the_relaxed_bare_face": "each element's outermost atom lies at a depth of 0.0 Å for Y and 1.6 Å for Ag", "note": "The lattice lengths are the unstrained crystal's, and the bare levels the strained film's.", "bare_work_function_eV": 3.27}, "fit": "5 cells of YAg(100) on 4 of SrHCl(001), with [02-1] along [100], in 66.7 Å² and 112 atoms; the film is strained by +1.2% and +1.2% in the plane and −1.3% along its normal", "values": {"electron_barrier_eV": 0.69, "hole_barrier_eV": 4.35, "work_of_separation_J_per_m2": 0.49, "shortest_distance_across_A": 2.83, "interface_dipole_eV": 0.69}, "standard_errors": {}, "definitions": {"electron_barrier_eV": "The substrate's conduction edge less the Fermi level.", "hole_barrier_eV": "The Fermi level less the substrate's valence edge.", "work_of_separation_J_per_m2": "The energy to part the interface into two relaxed slabs, with the film still strained.", "shortest_distance_across_A": "The shortest distance between an atom of the substrate and one of the film.", "interface_dipole_eV": "How far joining raises the film's levels against the substrate's, from where a common vacuum level puts them."}, "search": ["the learned potential PET-MAD, with D3's dispersion, relaxed 32 placings of 2 pairs of endings, and has a work of separation of 0.54 J/m² for this one", "SrHCl ends, before relaxing and in one cell of its face, in Cl, Sr at 1.0 Å, H₂ at 2.4 Å", "YAg ends, before relaxing and in one cell of its face, in Y, Ag at 1.8 Å"], "other_endings": ["in the same DFT with YAg ending in Ag, Y at 1.8 Å, which ranks 0.11 J/m² behind: electron barrier 1.95 eV, hole barrier 3.09 eV, dipole +0.23 eV and work of separation 0.37 J/m², with a bare work function of 4.06 eV for YAg and Ag–Cl nearest across (its joined cell's furthest atom, of Ag, moved 0.19 Å)"], "bonding": "shortest distance across 2.83 Å (Y–Cl, the film's atom first); contacts within 1.17 times their covalent radii and 0.7 Å of both atoms' shortest: Y–Cl 6.0 per nm² at 2.83–2.84 Å, Y–Sr 1.5 per nm² at 4.22 Å", "structure": {"cell_A": [[8.169, 0.0, 0.0], [0.0, 8.169, 0.0], [0.0, 0.0, 48.0]], "symbols": "Cl Sr H H Sr Cl Cl Sr H H Sr Cl Cl Sr H H Sr Cl Cl Sr H H Sr Cl Cl Sr H H Sr Cl Cl Sr H H Sr Cl Cl Sr H H Sr Cl Cl Sr H H Sr Cl Cl Sr H H Sr Cl Cl Sr H H Sr Cl Cl Sr H H Sr Cl Cl Sr H H Sr Cl Ag Y Ag Y Ag Y Ag Y Ag Y Ag Y Ag Y Ag Y Ag Y Ag Y Ag Y Ag Y Ag Y Ag Y Ag Y Ag Y Ag Y Ag Y Ag Y Ag Y", "substrate_atoms": 72, "positions_from_the_learned_potential_A": [[2.04, 0.0, 7.04], [0.0, 2.05, 8.16], [0.0, 0.0, 9.56], [2.04, 2.04, 9.56], [2.04, 0.0, 10.95], [0.0, 2.04, 12.01], [2.04, 0.0, 14.06], [0.0, 2.04, 15.1], [0.0, 0.0, 16.51], [2.04, 2.04, 16.51], [2.04, 0.0, 17.91], [0.0, 2.04, 18.95], [2.04, 0.0, 21.0], [8.17, 2.03, 21.99], [8.14, 8.15, 23.49], [2.06, 2.03, 23.41], [2.05, 8.16, 24.76], [0.2, 2.0, 25.96], [2.04, 4.09, 7.04], [0.0, 6.13, 8.16], [0.0, 4.09, 9.56], [2.04, 6.13, 9.56], [2.04, 4.09, 10.95], [0.0, 6.13, 12.01], [2.04, 4.08, 14.06], [0.0, 6.13, 15.1], [0.0, 4.08, 16.51], [2.04, 6.13, 16.51], [2.04, 4.08, 17.91], [0.0, 6.13, 18.95], [2.04, 4.08, 21.0], [8.16, 6.13, 21.99], [8.16, 4.06, 23.41], [2.02, 6.13, 23.41], [2.05, 4.08, 24.76], [8.14, 5.92, 25.97], [6.13, 0.0, 7.04], [4.09, 2.05, 8.16], [4.09, 0.0, 9.56], [6.12, 2.04, 9.56], [6.13, 0.0, 10.95], [4.08, 2.04, 12.01], [6.13, 0.0, 14.06], [4.08, 2.04, 15.1], [4.08, 0.0, 16.51], [6.13, 2.04, 16.51], [6.13, 0.0, 17.91], [4.08, 2.04, 18.95], [6.13, 0.0, 21.0], [4.1, 2.04, 21.99], [4.12, 0.01, 23.48], [6.15, 2.02, 23.48], [6.13, 0.01, 24.91], [4.11, 2.2, 25.94], [6.13, 4.09, 7.04], [4.09, 6.13, 8.16], [4.09, 4.09, 9.56], [6.12, 6.13, 9.56], [6.13, 4.09, 10.95], [4.08, 6.13, 12.01], [6.13, 4.08, 14.06], [4.08, 6.13, 15.1], [4.08, 4.08, 16.51], [6.13, 6.13, 16.51], [6.13, 4.08, 17.91], [4.08, 6.13, 18.95], [6.13, 4.08, 21.0], [4.09, 6.14, 21.99], [4.09, 4.1, 23.41], [6.11, 6.16, 23.49], [6.13, 4.08, 24.76], [3.91, 6.14, 25.95], [3.72, 0.74, 40.96], [4.53, 3.19, 39.29], [3.72, 0.74, 37.48], [4.53, 3.19, 35.72], [3.71, 0.74, 33.94], [4.51, 3.15, 32.12], [3.5, 0.76, 30.28], [4.52, 3.01, 28.58], [5.35, 5.64, 40.96], [6.16, 8.09, 39.29], [5.35, 5.64, 37.48], [6.16, 8.09, 35.72], [5.35, 5.64, 33.94], [6.16, 8.09, 32.25], [5.33, 5.43, 30.28], [6.17, 8.1, 29.15], [0.45, 7.28, 40.96], [1.26, 1.55, 39.29], [0.45, 7.28, 37.48], [1.26, 1.56, 35.72], [0.45, 7.27, 33.94], [1.22, 1.57, 32.13], [0.66, 7.26, 30.29], [1.07, 1.58, 28.59], [2.08, 4.01, 40.96], [2.9, 6.46, 39.29], [2.08, 4.01, 37.48], [2.9, 6.46, 35.72], [2.08, 4.01, 33.94], [2.94, 6.44, 32.13], [2.09, 4.01, 30.06], [3.07, 6.46, 28.6], [6.98, 2.38, 40.96], [7.8, 4.82, 39.29], [6.98, 2.38, 37.48], [7.8, 4.82, 35.72], [6.98, 2.37, 33.94], [7.82, 4.86, 32.13], [6.99, 2.59, 30.29], [7.81, 5.01, 28.6]], "relaxed_positions_A": [[2.04, 0.0, 7.04], [0.0, 2.05, 8.16], [0.0, 0.0, 9.56], [2.04, 2.04, 9.56], [2.04, 0.0, 10.95], [0.0, 2.04, 12.01], [2.04, 0.0, 14.06], [0.0, 2.04, 15.1], [0.0, 0.0, 16.51], [2.04, 2.04, 16.51], [2.04, 0.0, 17.91], [0.0, 2.04, 18.95], [2.04, 0.0, 21.0], [8.17, 2.02, 22.04], [8.14, 8.14, 23.49], [2.07, 2.03, 23.41], [2.05, 8.16, 24.79], [0.19, 2.02, 25.88], [2.04, 4.09, 7.04], [0.0, 6.13, 8.16], [0.0, 4.09, 9.56], [2.04, 6.13, 9.56], [2.04, 4.09, 10.95], [0.0, 6.13, 12.01], [2.04, 4.08, 14.06], [0.0, 6.13, 15.1], [0.0, 4.08, 16.51], [2.04, 6.13, 16.51], [2.04, 4.08, 17.91], [0.0, 6.13, 18.95], [2.04, 4.08, 21.0], [8.15, 6.12, 22.04], [8.16, 4.05, 23.41], [2.02, 6.13, 23.41], [2.04, 4.08, 24.79], [8.16, 5.93, 25.88], [6.13, 0.0, 7.04], [4.09, 2.05, 8.16], [4.09, 0.0, 9.56], [6.12, 2.04, 9.56], [6.13, 0.0, 10.95], [4.08, 2.04, 12.01], [6.13, 0.0, 14.06], [4.08, 2.04, 15.1], [4.08, 0.0, 16.51], [6.13, 2.04, 16.51], [6.13, 0.0, 17.91], [4.08, 2.04, 18.95], [6.13, 0.0, 21.0], [4.11, 2.04, 22.04], [4.11, 0.02, 23.48], [6.15, 2.01, 23.49], [6.13, -0.0, 25.0], [4.1, 2.21, 25.86], [6.13, 4.09, 7.04], [4.09, 6.13, 8.16], [4.09, 4.09, 9.56], [6.12, 6.13, 9.56], [6.13, 4.09, 10.95], [4.08, 6.13, 12.01], [6.13, 4.08, 14.06], [4.08, 6.13, 15.1], [4.08, 4.08, 16.51], [6.13, 6.13, 16.51], [6.13, 4.08, 17.91], [4.08, 6.13, 18.95], [6.13, 4.08, 21.0], [4.09, 6.14, 22.04], [4.09, 4.11, 23.4], [6.11, 6.15, 23.49], [6.13, 4.08, 24.79], [3.91, 6.13, 25.86], [3.7, 0.76, 40.99], [4.52, 3.21, 39.31], [3.7, 0.77, 37.51], [4.52, 3.21, 35.75], [3.7, 0.76, 33.97], [4.49, 3.17, 32.15], [3.44, 0.79, 30.31], [4.52, 2.97, 28.56], [5.34, 5.66, 40.99], [6.15, 8.11, 39.31], [5.34, 5.67, 37.51], [6.15, 8.11, 35.75], [5.34, 5.66, 33.97], [6.15, 8.11, 32.31], [5.31, 5.41, 30.3], [6.15, 8.12, 29.23], [0.44, 7.3, 40.99], [1.25, 1.58, 39.31], [0.44, 7.3, 37.51], [1.25, 1.58, 35.75], [0.43, 7.3, 33.97], [1.2, 1.6, 32.15], [0.69, 7.27, 30.3], [1.0, 1.59, 28.57], [2.07, 4.03, 40.99], [2.88, 6.48, 39.31], [2.07, 4.03, 37.51], [2.88, 6.48, 35.75], [2.07, 4.03, 33.97], [2.93, 6.46, 32.15], [2.07, 4.03, 30.06], [3.13, 6.49, 28.56], [6.97, 2.4, 40.99], [7.79, 4.84, 39.31], [6.97, 2.4, 37.51], [7.79, 4.85, 35.75], [6.97, 2.39, 33.97], [7.81, 4.89, 32.14], [7.0, 2.66, 30.31], [7.78, 5.09, 28.56]], "largest_force_eV_per_A": 0.039}, "run_times": ["structure search with the learned potential PET-MAD and D3 (112 atoms): 114 s on 16 vCPUs (Intel Xeon).", "r²SCAN+rVV10 potentials and edges of a bulk crystal in our DFT code (6 atoms): 6 s on 16 vCPUs (AMD EPYC).", "HSE06 band edges of a bulk crystal in our DFT code (6 atoms): 14 s on 16 vCPUs (Intel Xeon).", "r²SCAN+rVV10 relaxation of a slab in our DFT code, 5 runs (40 to 112 atoms): 26 to 538 s each on 16 vCPUs (AMD EPYC, Intel Xeon).", "r²SCAN+rVV10 single point of a slab in our DFT code, 5 runs (40 to 112 atoms): 25 to 274 s each on 16 vCPUs (AMD EPYC, Intel Xeon)."]}